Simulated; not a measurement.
{"material": "amorphous Ge₃₀Si₁₀S₄₈.₆Se₁₁.₄", "family": "chalcogenide glasses", "design": {"Ge": 30, "As": 0, "Sb": 0, "Si": 10, "Ga": 0, "chalcogens": {"S": 81, "Se": 19}}, "nominal_atomic_percent": {"Ge": 30, "Si": 10, "S": 48.6, "Se": 11.4}, "method": "One small cell of this glass, which a learned potential quenched from the melt. r²SCAN-D3 in the DFT code relaxed the atoms without spin, in a cell whose volume the potential had set, and HSE06 was run on the result. A gap lies between a cell's highest filled and lowest empty levels at Γ. The gap without tail states leaves about four orbitals per hundred atoms out of each band. The formation energy is from the elements' crystals, with no correction. The quench is many orders of magnitude faster than any real melt's, and the glass has no hydrogen or pores, so a deposited film may be denser or lighter. This composition may crystallise or unmix when it is really melted. In tests r²SCAN-D3 lowered the potential's resting cells by 20 to 75 meV/atom, so the potential's structures are approximate.", "check_against_measurements": "None of these values has been checked against measurements.", "atoms_in_the_cell": {"Ge": 24, "S": 39, "Se": 9, "Si": 8}, "shows_crystalline_order": false, "formation_energy_ev_per_atom": -0.34, "r2scan_gap_ev": 1.52, "r2scan_gap_without_tail_states_ev": 2.081, "hse06_gap_ev": 1.987, "hse06_gap_without_tail_states_ev": 2.624, "relaxation": {"converged": true, "steps": 16, "energy_change_ev": -3.038, "largest_force_left_ev_per_angstrom": 0.052}, "structure_from_the_learned_potential": {"cubic_cell_side_angstrom": 12.904, "positions_angstrom": {"Ge": [[12.735, 0.247, 5.888], [10.363, 6.715, 3.851], [0.304, 8.544, 12.241], [7.342, 1.302, 8.398], [2.309, 11.324, 1.157], [11.22, 11.537, 8.956], [1.948, 11.43, 11.174], [3.895, 8.034, 10.072], [11.652, 4.522, 11.158], [9.744, 1.419, 11.189], [7.666, 3.296, 0.351], [8.477, 7.761, 7.761], [9.627, 1.337, 2.608], [0.431, 9.646, 3.385], [6.006, 11.272, 8.991], [4.756, 6.865, 6.924], [8.744, 12.232, 1.447], [1.0, 6.045, 3.11], [4.978, 2.41, 8.615], [7.449, 8.709, 10.702], [10.58, 6.967, 8.992], [1.811, 0.912, 8.364], [10.803, 7.749, 11.402], [12.898, 12.309, 3.5]], "S": [[1.706, 9.222, 10.348], [2.021, 12.701, 6.486], [9.639, 1.502, 4.888], [4.215, 4.389, 9.478], [11.591, 11.383, 6.685], [0.409, 12.695, 9.736], [7.322, 6.783, 9.585], [3.154, 3.276, 12.696], [2.502, 6.102, 6.944], [7.84, 3.192, 7.116], [1.106, 8.714, 5.369], [8.122, 10.182, 9.146], [4.724, 7.566, 4.698], [3.677, 0.795, 9.56], [6.153, 1.222, 4.526], [7.347, 9.941, 5.056], [0.862, 5.408, 11.111], [9.59, 3.308, 1.469], [8.092, 2.935, 11.102], [6.673, 12.491, 7.11], [1.985, 0.077, 2.668], [4.146, 3.765, 3.035], [9.226, 12.336, 12.131], [4.112, 2.906, 6.56], [7.444, 7.821, 2.606], [6.271, 1.73, 1.152], [3.08, 6.323, 0.823], [12.535, 7.698, 8.092], [10.522, 8.545, 5.318], [9.805, 10.482, 2.463], [8.956, 8.77, 12.328], [11.743, 0.785, 2.108], [10.813, 4.708, 9.085], [7.402, 4.073, 3.818], [7.701, 6.45, 5.916], [0.241, 4.384, 1.552], [6.719, 11.255, 1.828], [2.469, 9.464, 2.408], [10.445, 5.779, 12.507]], "Se": [[11.855, 2.282, 11.845], [12.206, 5.495, 5.153], [6.39, 5.297, 0.43], [4.428, 9.21, 7.945], [5.354, 9.35, 11.623], [0.046, 10.951, 12.85], [0.961, 3.13, 8.156], [12.187, 7.747, 2.232], [9.93, 0.921, 8.851]], "Si": [[6.786, 7.913, 4.657], [1.681, 4.838, 0.094], [2.947, 4.227, 7.762], [12.301, 7.652, 5.999], [5.984, 2.692, 3.035], [7.846, 9.886, 2.978], [4.308, 4.571, 1.038], [7.773, 2.467, 5.159]]}}, "structure_relaxed_by_dft": {"cubic_cell_side_angstrom": 12.904, "positions_angstrom": {"Ge": [[0.256, 11.828, 5.685], [10.31, 6.923, 4.018], [0.641, 8.387, 12.412], [7.233, 1.266, 8.186], [2.713, 11.346, 1.039], [11.548, 11.101, 8.953], [2.191, 11.106, 11.01], [4.096, 7.877, 10.019], [11.6, 4.613, 11.056], [9.498, 1.544, 11.237], [7.519, 3.366, 0.409], [8.549, 7.6, 8.009], [9.695, 1.324, 2.518], [0.477, 9.77, 2.942], [5.914, 11.047, 8.921], [4.858, 6.76, 7.097], [8.574, 12.343, 1.457], [1.006, 6.321, 3.088], [4.995, 2.199, 8.746], [7.53, 8.557, 10.724], [10.76, 7.225, 9.061], [1.85, 0.763, 8.329], [11.007, 7.862, 11.496], [0.102, 12.251, 3.224]], "S": [[1.887, 8.867, 10.416], [2.18, 12.729, 6.326], [9.638, 1.527, 4.728], [4.367, 4.137, 9.661], [11.304, 11.918, 6.801], [0.472, 12.43, 9.627], [7.44, 6.568, 9.709], [2.944, 3.135, 12.82], [2.565, 5.969, 7.189], [7.776, 3.116, 7.003], [0.934, 9.518, 5.322], [8.097, 9.723, 8.766], [4.737, 7.279, 4.798], [3.739, 0.491, 9.513], [6.095, 1.13, 4.457], [7.035, 10.052, 5.048], [0.832, 5.33, 11.222], [9.553, 3.253, 1.363], [7.912, 3.098, 11.155], [6.578, 12.416, 7.059], [2.098, 0.039, 2.627], [3.995, 3.747, 3.111], [9.009, 12.458, 12.153], [4.171, 2.743, 6.717], [7.486, 7.911, 2.691], [6.147, 1.791, 1.147], [2.988, 6.252, 0.857], [12.481, 8.445, 8.124], [10.344, 8.902, 5.325], [9.697, 10.72, 2.563], [9.153, 9.0, 12.171], [11.841, 0.84, 2.019], [11.144, 5.021, 8.895], [7.326, 4.071, 3.765], [7.858, 6.67, 6.047], [0.181, 4.488, 1.827], [6.597, 11.357, 1.804], [2.545, 9.39, 2.284], [10.35, 5.846, 12.375]], "Se": [[11.738, 2.301, 11.512], [12.349, 6.074, 5.391], [6.181, 5.313, 0.437], [4.332, 9.371, 7.952], [5.511, 9.187, 11.69], [0.326, 10.919, 12.74], [1.031, 2.976, 8.323], [12.035, 7.95, 2.214], [9.456, 0.789, 9.006]], "Si": [[6.698, 7.971, 4.705], [1.554, 4.747, 0.246], [3.041, 4.084, 7.95], [12.181, 8.254, 6.032], [5.83, 2.712, 3.086], [7.729, 10.014, 3.028], [4.145, 4.449, 1.085], [7.721, 2.405, 5.03]]}}, "run_times": ["a learned potential's quench at 0.5 K/ps in LAMMPS, 4 melts to a run, 4 runs (399 to 401 atoms): 4,947 to 5,458 s each on 4 vCPUs (AMD EPYC, Intel Xeon).", "a learned potential's quench of 6 small cells in LAMMPS (80 atoms): 316 s on 4 vCPUs (AMD EPYC).", "r²SCAN-D3 relaxation, 6 runs (79 to 80 atoms): 81 to 216 s each on 16 vCPUs (AMD EPYC, Intel Xeon).", "r²SCAN-D3 single point, 6 runs (79 to 80 atoms): 7 to 24 s each on 16 vCPUs (AMD EPYC, Intel Xeon).", "HSE06 single point, 6 runs (79 to 80 atoms): 21 to 50 s each on 16 vCPUs (AMD EPYC, Intel Xeon)."]}